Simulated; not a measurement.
{"material": "P-3m1 Ba₃MgNb₂O₉(0001) on P-3m1 MgAl₂C₂(0001)", "family": "junctions of semiconductors and insulators", "design": {"substrate": "MgAl2C2", "film": "Ba3MgNb2O9", "fit": 1}, "method": "One abrupt interface between two stoichiometric slabs in vacuum, at 0 K, with the film strained to the substrate. Indices are on the axes of each space group's standard setting. Each crystal was relaxed beforehand in r²SCAN+rVV10 in VASP. The learned potential PET-MAD ranked its faces and endings, and with D3 chose the arrangement, and but for magnetic metals and some other magnets set the film's thinning and inner displacements and each slab's far face, which DFT holds as they are. r²SCAN+rVV10 in our DFT code (PAW, 480 eV, dipole correction) relaxed up to 6 Å on each side of the interface, and the same atoms of each slab alone, for up to three pairs of endings. The values are those of the pair with the highest work of separation less the cost of its two cuts, which is the potential's less what the bare slabs gain in DFT. Band edges are those of the unstrained bulk crystals in HSE06, plus any spin–orbit shift from r²SCAN in VASP, lined up by the atoms' potentials in each slab's middle, and followed to the interface along any field there.", "check_against_measurements": {"summary": "The valence offsets were compared with published measurements on 103 pairs, whatever face was measured, and the conduction offsets on 40, many of them derived from measured gaps. They were 0.91 and 0.93 eV off (root mean square). Half of the valence offsets were within 0.38 eV, but 19 missed by over 1 eV, and the worst by 3.9 eV. Sorted afterwards, those with a face that is said to be made neutral by a partly filled plane, or with a warning of a field, did no better than predicting no change, and those with a gap of over 6 eV were about 1.2 eV off. The work and the dipole are unchecked. About a fifth of the library was added after this comparison: most of its magnets, ordered alloys and semimetals, every crystal of over 24 atoms, and those with Pr, Nd or a noble gas.", "properties": {"valence offset": {"bar": "missed, with a mean error in a change of 0.92 eV, against a bar of 0.35 and 1.76 for predicting no change", "least_change_taken_as_resolved": "0.95 eV"}, "conduction offset": {"bar": "missed, with a mean error in a change of 0.70 eV, against a bar of 0.35 and 1.42 for predicting no change", "least_change_taken_as_resolved": "0.95 eV"}}}, "warnings": ["Nothing tests how far the two crystals would react in time, or whether this interface could be grown. Other faces, endings or oxygen contents can give very different values."], "caution": "Some of these results are doubtful; see the notes after them.", "substrate": {"formula": "MgAl2C2", "space_group": "P-3m1", "lattice_lengths_A": [3.366, 3.366, 5.76], "face": "(0001)", "cells_in_the_ending": 1, "outer_planes_before_relaxing": "Al, C at 0.5 Å, Mg at 2.0 Å", "on_the_relaxed_bare_face": "each element's outermost atom lies at a depth of 0.0 Å for Al, 0.4 Å for C and 2.0 Å for Mg", "hse06_gap_eV": 2.53, "r2scan_rvv10_gap_without_spin_orbit_coupling_eV": 2.13, "spin_orbit_coupling_included": false, "bare_ionisation_energy_eV": 4.28, "bare_electron_affinity_eV": 1.75}, "film": {"formula": "Ba3MgNb2O9", "space_group": "P-3m1", "lattice_lengths_A": [5.762, 5.762, 7.072], "face": "(0001)", "cells_in_the_ending": 2, "outer_planes_before_relaxing": "Mg, Ba₂O₆ at 1.2 Å, Nb₂ at 2.3 Å", "on_the_relaxed_bare_face": "each element's outermost atom lies at a depth of 0.0 Å for Mg, 0.6 Å for O, 0.7 Å for Ba and 1.6 Å for Nb", "note": "The lattice lengths are the unstrained crystal's, and the bare levels the strained film's.", "hse06_gap_eV": 4.26, "r2scan_rvv10_gap_without_spin_orbit_coupling_eV": 3.29, "spin_orbit_coupling_included": true, "bare_ionisation_energy_eV": 5.03, "bare_electron_affinity_eV": 0.77}, "fit": "2 cells of Ba₃MgNb₂O₉(0001) on 6 of MgAl₂C₂(0001), with [2-1-10] along [1-100], in 58.9 Å² and 210 atoms; the film is strained by +1.2% and +1.2% in the plane and −0.5% along its normal", "values": {"valence_offset_eV": -3.63, "conduction_offset_eV": -1.9, "work_of_separation_J_per_m2": 1.08, "shortest_distance_across_A": 2.02, "interface_dipole_eV": -2.87, "alignment": "staggered (type II), with the lower conduction edge in Ba₃MgNb₂O₉ and the higher valence edge in MgAl₂C₂"}, "standard_errors": {}, "definitions": {"valence_offset_eV": "The film's valence edge less the substrate's.", "conduction_offset_eV": "The film's conduction edge less the substrate's.", "work_of_separation_J_per_m2": "The energy to part the interface into two relaxed slabs, with the film still strained.", "shortest_distance_across_A": "The shortest distance between an atom of the substrate and one of the film.", "interface_dipole_eV": "How far joining raises the film's levels against the substrate's, from where a common vacuum level puts them."}, "search": ["the learned potential PET-MAD, with D3's dispersion, relaxed 32 placings, and has a work of separation of 1.24 J/m² for this one", "MgAl₂C₂ ends, before relaxing and in one cell of its face, in Al, C at 0.5 Å, Mg at 2.0 Å", "Ba₃MgNb₂O₉(0001) is made neutral by a partly filled outer plane, and ends, before relaxing and in 2 cells of its face, in Mg, Ba₂O₆ at 1.2 Å, Nb₂ at 2.3 Å"], "other_endings": [], "bonding": "shortest distance across 2.02 Å (O–Al, the film's atom first); contacts within 1.17 times their covalent radii and 0.7 Å of both atoms' shortest: O–Al 5.1 per nm² at 2.02–2.05 Å, Mg–C 1.7 per nm² at 2.14 Å, Mg–Al 3.4 per nm² at 2.75–2.79 Å, Ba–C 3.4 per nm² at 2.77–2.89 Å, Ba–Al 5.1 per nm² at 3.39–3.45 Å", "structure": {"cell_A": [[0.0, 5.83, 0.0], [-10.099, 0.0, 0.0], [0.0, 0.0, 57.6]], "symbols": "Al C Mg C Al Al C Mg C Al Al C Mg C Al Al C Mg C Al Al C Mg C Al Al C Mg C Al Al C Mg C Al Al C Mg C Al Al C Mg C Al Al C Mg C Al Al C Mg C Al Al C Mg C Al Al C Mg C Al Al C Mg C Al Al C Mg C Al Al C Mg C Al Al C Mg C Al Al C Mg C Al Al C Mg C Al Al C Mg C Al Al C Mg C Al Al C Mg C Al Al C Mg C Al Al C Mg C Al Mg Ba Ba O O O O O O Nb Nb Ba O O O Ba O O O Nb Nb O O O O O O Ba Ba Mg Mg Ba Ba O O O O O O Nb Nb Ba O O O Ba O O O Nb Nb O O O O O O Ba Ba Mg Mg Ba Ba O O O O O O Nb Nb Ba O O O Ba O O O Nb Nb O O O O O O Ba Ba Mg", "substrate_atoms": 120, "positions_from_the_learned_potential_A": [[-5.05, 0.98, 7.26], [-6.73, 1.95, 7.69], [-6.73, 0.0, 9.28], [-5.05, 0.97, 10.83], [-6.73, 1.94, 11.29], [-5.05, 0.97, 13.02], [-6.73, 1.94, 13.49], [-6.73, 5.83, 15.04], [-5.05, 0.97, 16.6], [-6.73, 1.94, 17.06], [-5.05, 0.97, 18.78], [-6.73, 1.94, 19.25], [-6.73, 5.83, 20.8], [-5.05, 0.97, 22.36], [-6.73, 1.94, 22.82], [-5.04, 0.94, 24.57], [-6.73, 1.92, 25.0], [-6.79, 5.75, 26.51], [-5.03, 0.98, 27.92], [-6.7, 1.89, 28.36], [-6.73, 3.89, 7.26], [-8.42, 4.86, 7.69], [-8.41, 2.92, 9.28], [-6.73, 3.89, 10.83], [-8.42, 4.86, 11.29], [-6.73, 3.89, 13.02], [-8.42, 4.86, 13.49], [-8.42, 2.92, 15.04], [-6.73, 3.89, 16.6], [-8.42, 4.86, 17.06], [-6.73, 3.89, 18.78], [-8.42, 4.86, 19.25], [-8.42, 2.92, 20.8], [-6.73, 3.89, 22.36], [-8.42, 4.86, 22.82], [-6.74, 3.85, 24.56], [-8.41, 4.86, 25.0], [-8.59, 2.92, 26.61], [-6.72, 3.9, 28.15], [-8.55, 4.81, 28.68], [-1.68, 0.98, 7.26], [-3.37, 1.95, 7.69], [-3.37, 0.0, 9.28], [-1.68, 0.97, 10.83], [-3.37, 1.94, 11.29], [-1.68, 0.97, 13.02], [-3.37, 1.94, 13.49], [-3.37, 5.83, 15.04], [-1.68, 0.97, 16.6], [-3.37, 1.94, 17.06], [-1.68, 0.97, 18.78], [-3.37, 1.94, 19.25], [-3.37, 5.83, 20.8], [-1.68, 0.97, 22.36], [-3.37, 1.94, 22.82], [-1.67, 1.0, 24.55], [-3.36, 1.95, 24.99], [-3.2, 0.12, 26.58], [-1.69, 1.0, 28.1], [-3.39, 1.78, 28.83], [-3.37, 3.89, 7.26], [-5.05, 4.86, 7.69], [-5.05, 2.92, 9.28], [-3.37, 3.89, 10.83], [-5.05, 4.86, 11.29], [-3.37, 3.89, 13.02], [-5.05, 4.86, 13.49], [-5.05, 2.92, 15.04], [-3.37, 3.89, 16.6], [-5.05, 4.86, 17.06], [-3.37, 3.89, 18.78], [-5.05, 4.86, 19.25], [-5.05, 2.92, 20.8], [-3.37, 3.89, 22.36], [-5.05, 4.86, 22.82], [-3.35, 3.9, 24.56], [-5.06, 4.83, 25.0], [-4.93, 2.83, 26.53], [-3.31, 3.86, 28.38], [-4.98, 4.91, 28.34], [-8.42, 0.98, 7.26], [-0.0, 1.95, 7.69], [-10.1, 0.0, 9.28], [-8.41, 0.97, 10.83], [-0.0, 1.94, 11.29], [-8.42, 0.97, 13.02], [0.0, 1.94, 13.49], [0.0, 0.0, 15.04], [-8.42, 0.97, 16.6], [0.0, 1.94, 17.06], [-8.42, 0.97, 18.78], [0.0, 1.94, 19.25], [0.0, 0.0, 20.8], [-8.42, 0.97, 22.36], [0.0, 1.94, 22.82], [-8.43, 0.97, 24.55], [-10.09, 1.95, 24.99], [-0.06, 0.06, 26.66], [-8.47, 0.99, 28.31], [-0.15, 2.07, 28.83], [-0.0, 3.89, 7.26], [-1.68, 4.86, 7.69], [-1.68, 2.92, 9.28], [-10.1, 3.89, 10.83], [-1.68, 4.86, 11.29], [-10.1, 3.89, 13.02], [-1.68, 4.86, 13.49], [-1.68, 2.92, 15.04], [-10.1, 3.89, 16.6], [-1.68, 4.86, 17.06], [-10.1, 3.89, 18.78], [-1.68, 4.86, 19.25], [-1.68, 2.92, 20.8], [-10.1, 3.89, 22.36], [-1.68, 4.86, 22.82], [-0.02, 3.91, 24.59], [-1.69, 4.89, 24.99], [-1.7, 2.94, 26.73], [-0.03, 3.9, 27.98], [-1.53, 4.96, 28.79], [-1.58, 1.1, 50.34], [-9.8, 4.01, 49.6], [-5.1, 1.1, 49.68], [-7.48, 5.53, 49.57], [-9.92, 1.08, 49.77], [-7.49, 2.5, 49.57], [-2.44, 2.63, 49.78], [-4.87, 4.0, 49.6], [-2.46, 5.41, 49.79], [-8.28, 1.1, 48.69], [-3.3, 4.01, 48.71], [-1.57, 1.1, 47.2], [-1.52, 4.01, 47.41], [-9.18, 5.46, 47.37], [-9.19, 2.56, 47.37], [-6.61, 4.01, 47.43], [-6.59, 1.1, 47.36], [-4.06, 2.53, 47.41], [-4.06, 5.48, 47.41], [-9.98, 4.01, 46.13], [-4.95, 1.1, 46.11], [-0.7, 5.42, 45.07], [-8.36, 4.01, 45.08], [-0.7, 2.6, 45.08], [-5.75, 2.51, 45.07], [-3.31, 1.09, 45.08], [-5.75, 5.51, 45.08], [-8.3, 1.1, 45.04], [-3.25, 4.01, 45.04], [-1.57, 1.09, 43.85], [-6.62, 4.01, 43.85], [-9.98, 4.01, 42.67], [-4.94, 1.09, 42.67], [-7.49, 5.51, 42.63], [-9.92, 1.1, 42.63], [-7.49, 2.51, 42.63], [-2.44, 2.6, 42.63], [-4.87, 4.01, 42.63], [-2.44, 5.42, 42.63], [-8.3, 1.09, 41.6], [-3.25, 4.01, 41.6], [-1.57, 1.1, 40.33], [-1.57, 4.01, 40.33], [-9.14, 5.47, 40.34], [-9.14, 2.55, 40.33], [-6.62, 4.01, 40.33], [-6.62, 1.09, 40.33], [-4.1, 2.55, 40.34], [-4.09, 5.47, 40.33], [-9.99, 4.01, 39.07], [-4.94, 1.09, 39.07], [-0.7, 5.42, 38.04], [-8.36, 4.01, 38.04], [-0.7, 2.6, 38.04], [-5.75, 2.51, 38.04], [-3.31, 1.09, 38.04], [-5.75, 5.51, 38.04], [-8.3, 1.1, 38.0], [-3.25, 4.01, 38.0], [-1.57, 1.09, 36.81], [-6.62, 4.01, 36.81], [-9.98, 4.01, 35.63], [-4.94, 1.09, 35.63], [-7.49, 5.51, 35.59], [-9.92, 1.1, 35.59], [-7.49, 2.51, 35.59], [-2.44, 2.6, 35.59], [-4.87, 4.01, 35.59], [-2.44, 5.42, 35.59], [-8.3, 1.12, 34.57], [-3.24, 4.0, 34.59], [-1.54, 1.09, 33.2], [-1.54, 3.91, 33.2], [-9.23, 5.43, 33.18], [-9.1, 2.57, 33.24], [-6.64, 4.03, 33.47], [-6.6, 1.04, 33.39], [-4.1, 2.55, 33.32], [-4.01, 5.56, 33.3], [-10.07, 3.99, 31.87], [-4.94, 1.12, 32.07], [-1.03, 5.07, 30.72], [-8.48, 4.35, 30.64], [-0.34, 2.43, 30.76], [-5.99, 2.51, 31.25], [-3.55, 1.38, 30.74], [-5.74, 5.45, 31.17], [-8.23, 1.09, 31.2], [-3.39, 4.04, 31.2], [-6.62, 4.0, 30.28]], "relaxed_positions_A": [[-5.05, 0.98, 7.26], [-6.73, 1.95, 7.69], [-6.73, 0.0, 9.28], [-5.05, 0.97, 10.83], [-6.73, 1.94, 11.29], [-5.05, 0.97, 13.02], [-6.73, 1.94, 13.49], [-6.73, 5.83, 15.04], [-5.05, 0.97, 16.6], [-6.73, 1.94, 17.06], [-5.05, 0.97, 18.78], [-6.73, 1.94, 19.25], [-6.73, 5.83, 20.8], [-5.05, 0.97, 22.36], [-6.73, 1.94, 22.82], [-5.03, 0.96, 24.53], [-6.73, 1.91, 25.01], [-6.66, 5.8, 26.43], [-5.01, 0.99, 27.95], [-6.68, 1.9, 28.4], [-6.73, 3.89, 7.26], [-8.42, 4.86, 7.69], [-8.41, 2.92, 9.28], [-6.73, 3.89, 10.83], [-8.42, 4.86, 11.29], [-6.73, 3.89, 13.02], [-8.42, 4.86, 13.49], [-8.42, 2.92, 15.04], [-6.73, 3.89, 16.6], [-8.42, 4.86, 17.06], [-6.73, 3.89, 18.78], [-8.42, 4.86, 19.25], [-8.42, 2.92, 20.8], [-6.73, 3.89, 22.36], [-8.42, 4.86, 22.82], [-6.74, 3.85, 24.56], [-8.4, 4.85, 25.02], [-8.6, 2.87, 26.59], [-6.7, 3.92, 28.19], [-8.48, 4.89, 28.42], [-1.68, 0.98, 7.26], [-3.37, 1.95, 7.69], [-3.37, 0.0, 9.28], [-1.68, 0.97, 10.83], [-3.37, 1.94, 11.29], [-1.68, 0.97, 13.02], [-3.37, 1.94, 13.49], [-3.37, 5.83, 15.04], [-1.68, 0.97, 16.6], [-3.37, 1.94, 17.06], [-1.68, 0.97, 18.78], [-3.37, 1.94, 19.25], [-3.37, 5.83, 20.8], [-1.68, 0.97, 22.36], [-3.37, 1.94, 22.82], [-1.67, 1.01, 24.53], [-3.36, 1.96, 25.0], [-3.21, 0.16, 26.6], [-1.69, 1.02, 28.14], [-3.38, 1.8, 28.87], [-3.37, 3.89, 7.26], [-5.05, 4.86, 7.69], [-5.05, 2.92, 9.28], [-3.37, 3.89, 10.83], [-5.05, 4.86, 11.29], [-3.37, 3.89, 13.02], [-5.05, 4.86, 13.49], [-5.05, 2.92, 15.04], [-3.37, 3.89, 16.6], [-5.05, 4.86, 17.06], [-3.37, 3.89, 18.78], [-5.05, 4.86, 19.25], [-5.05, 2.92, 20.8], [-3.37, 3.89, 22.36], [-5.05, 4.86, 22.82], [-3.35, 3.91, 24.56], [-5.06, 4.84, 25.01], [-4.93, 2.82, 26.52], [-3.29, 3.88, 28.5], [-4.96, 4.93, 28.4], [-8.42, 0.98, 7.26], [-0.0, 1.95, 7.69], [-10.1, 0.0, 9.28], [-8.41, 0.97, 10.83], [-0.0, 1.94, 11.29], [-8.42, 0.97, 13.02], [0.0, 1.94, 13.49], [0.0, 0.0, 15.04], [-8.42, 0.97, 16.6], [0.0, 1.94, 17.06], [-8.42, 0.97, 18.78], [0.0, 1.94, 19.25], [0.0, 0.0, 20.8], [-8.42, 0.97, 22.36], [0.0, 1.94, 22.82], [-8.42, 0.96, 24.55], [-10.09, 1.95, 25.01], [-0.15, 0.08, 26.62], [-8.47, 1.05, 28.37], [-0.15, 2.09, 28.85], [-0.0, 3.89, 7.26], [-1.68, 4.86, 7.69], [-1.68, 2.92, 9.28], [-10.1, 3.89, 10.83], [-1.68, 4.86, 11.29], [-10.1, 3.89, 13.02], [-1.68, 4.86, 13.49], [-1.68, 2.92, 15.04], [-10.1, 3.89, 16.6], [-1.68, 4.86, 17.06], [-10.1, 3.89, 18.78], [-1.68, 4.86, 19.25], [-1.68, 2.92, 20.8], [-10.1, 3.89, 22.36], [-1.68, 4.86, 22.82], [-0.02, 3.91, 24.58], [-1.69, 4.9, 25.01], [-1.7, 2.97, 26.76], [-0.01, 3.93, 28.02], [-1.49, 4.99, 28.85], [-1.65, 1.06, 50.44], [-9.87, 3.98, 49.7], [-5.17, 1.07, 49.78], [-7.55, 5.49, 49.67], [-9.99, 1.04, 49.87], [-7.56, 2.46, 49.67], [-2.51, 2.59, 49.88], [-4.94, 3.96, 49.7], [-2.53, 5.37, 49.89], [-8.35, 1.06, 48.79], [-3.37, 3.98, 48.81], [-1.64, 1.06, 47.3], [-1.59, 3.98, 47.51], [-9.25, 5.42, 47.47], [-9.26, 2.52, 47.47], [-6.68, 3.98, 47.53], [-6.66, 1.06, 47.46], [-4.13, 2.49, 47.51], [-4.13, 5.45, 47.51], [-10.05, 3.98, 46.23], [-5.02, 1.06, 46.21], [-0.77, 5.39, 45.18], [-8.43, 3.97, 45.18], [-0.77, 2.56, 45.18], [-5.82, 2.47, 45.18], [-3.38, 1.06, 45.18], [-5.82, 5.48, 45.18], [-8.37, 1.06, 45.14], [-3.32, 3.98, 45.14], [-1.64, 1.06, 43.95], [-6.69, 3.97, 43.95], [-10.05, 3.97, 42.77], [-5.0, 1.06, 42.77], [-7.55, 5.48, 42.73], [-9.99, 1.06, 42.73], [-7.56, 2.47, 42.73], [-2.5, 2.56, 42.73], [-4.94, 3.98, 42.73], [-2.51, 5.39, 42.73], [-8.37, 1.06, 41.7], [-3.32, 3.97, 41.7], [-1.64, 1.06, 40.43], [-1.64, 3.97, 40.43], [-9.21, 5.43, 40.44], [-9.21, 2.52, 40.43], [-6.69, 3.98, 40.43], [-6.69, 1.06, 40.43], [-4.16, 2.52, 40.44], [-4.16, 5.43, 40.43], [-10.06, 3.97, 39.17], [-5.01, 1.06, 39.17], [-0.77, 5.39, 38.14], [-8.43, 3.97, 38.14], [-0.77, 2.56, 38.14], [-5.82, 2.47, 38.14], [-3.38, 1.06, 38.14], [-5.82, 5.48, 38.14], [-8.37, 1.06, 38.1], [-3.32, 3.98, 38.1], [-1.64, 1.06, 36.91], [-6.69, 3.97, 36.91], [-10.05, 3.97, 35.73], [-5.0, 1.06, 35.73], [-7.55, 5.48, 35.69], [-9.99, 1.06, 35.69], [-7.56, 2.47, 35.69], [-2.5, 2.56, 35.69], [-4.94, 3.98, 35.69], [-2.51, 5.39, 35.69], [-8.38, 1.06, 34.65], [-3.31, 3.97, 34.67], [-1.6, 1.04, 33.3], [-1.62, 3.89, 33.33], [-9.31, 5.47, 33.38], [-9.21, 2.51, 33.37], [-6.73, 3.98, 33.53], [-6.67, 1.02, 33.47], [-4.16, 2.54, 33.42], [-4.06, 5.53, 33.4], [-10.09, 3.91, 31.98], [-4.98, 1.1, 32.12], [-0.97, 5.08, 30.83], [-8.38, 4.17, 31.19], [-0.39, 2.43, 30.84], [-6.01, 2.47, 31.29], [-3.57, 1.35, 30.85], [-5.76, 5.43, 31.24], [-8.31, 1.01, 31.26], [-3.39, 4.03, 31.26], [-6.68, 3.98, 30.33]], "largest_force_eV_per_A": 0.023}, "notes_on_the_results": {"warnings": ["The slab of Ba₃MgNb₂O₉ carries a field, by which its levels are put 0.12 eV lower at the interface than in its middle. The values are less sure for that.", "Ba₃MgNb₂O₉'s bare levels, and so the dipole, are those of its partly filled plane, and may be far from a real surface's. So may the line-up, where the crystals hardly bond."]}, "run_times": ["structure search with the learned potential PET-MAD and D3 (210 atoms): 732 s on 16 vCPUs (AMD EPYC).", "r²SCAN+rVV10 potentials and edges of a bulk crystal in our DFT code, 2 runs (5 to 15 atoms): 4 to 8 s each on 16 vCPUs (AMD EPYC).", "HSE06 band edges of a bulk crystal in our DFT code, 2 runs (5 to 15 atoms): 6 to 10 s each on 16 vCPUs (AMD EPYC).", "r²SCAN+rVV10 relaxation of a slab in our DFT code, 3 runs (90 to 210 atoms): 146 to 1,365 s each on 16 vCPUs (AMD EPYC, Intel Xeon).", "r²SCAN+rVV10 single point of a slab in our DFT code, 3 runs (90 to 210 atoms): 25 to 204 s each on 16 vCPUs (AMD EPYC, Intel Xeon)."]}